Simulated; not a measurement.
{"material": "P-3m1 SbTe(0001) on P-3m1 Ge₂Sb₂Te₅(0001)", "family": "junctions of semiconductors and insulators", "design": {"substrate": "Ge2Sb2Te5", "film": "SbTe", "fit": 1}, "method": "Our DFT code. r²SCAN+rVV10 with PAW at 480 eV and a dipole correction, on two stoichiometric slabs that meet at one interface, in vacuum. A metal's slab is about 12 Å thick, and another's about 18 to 22 Å, or less in the densest crystals. The learned potential PET-MAD, with D3, thins the strained film, relaxes each slab's far face, and searches the placings of a few stored endings. It moves a magnetic metal, and some other magnets, only as a whole, and those thin as a usual metal does. For up to three pairs of endings, DFT then relaxes up to 6 Å on each side of the interface, with the rest of the film rigid, and the same atoms of each slab alone. The values are those of the pair with the highest work of separation less the cost of its two cuts, which is the potential's less what the bare slabs gain in DFT. Band edges are the unstrained bulk crystals' in HSE06, plus spin–orbit shifts from r²SCAN in VASP where an element is as heavy as Cu (in a magnet, only with Se, Br, Te or I). They are lined up by the atoms' potentials in each slab's middle, and followed to the interface along any field there. Where a metal's carriers enter r²SCAN's own bands, they are read just behind the relaxed atoms. The crystals were relaxed once beforehand in VASP's r²SCAN+rVV10, and PET-MAD ranked their faces.", "check_against_measurements": {"summary": "The valence offsets were compared with published measurements on 103 pairs, whatever face was measured, and the conduction offsets on 40, many of them derived from measured gaps. They were 0.91 and 0.93 eV off (root mean square). Half of the valence offsets were within 0.38 eV, but 19 missed by over 1 eV, and the worst by 3.9 eV. Sorted afterwards, those with a face that is said to be made neutral by a partly filled plane, or with a warning of a field, did no better than predicting no change, and those with a gap of over 6 eV were about 1.2 eV off. The work and the dipole are unchecked. About a fifth of the library was added after this comparison: most of its magnets, ordered alloys and semimetals, every crystal of over 24 atoms, and those with Pr, Nd or a noble gas.", "properties": {"valence offset": {"bar": "missed, with a mean error in a change of 0.92 eV, against a bar of 0.35 and 1.76 for predicting no change", "least_change_taken_as_resolved": "0.95 eV"}, "conduction offset": {"bar": "missed, with a mean error in a change of 0.70 eV, against a bar of 0.35 and 1.42 for predicting no change", "least_change_taken_as_resolved": "0.95 eV"}}}, "no_result": "The band edges of bulk SbTe couldn't be calculated, so no DFT was run on the interface. The electrons did not reach self-consistency.", "run_times": ["structure search with the learned potential PET-MAD and D3 (30 atoms): 114 s on 16 vCPUs (AMD EPYC).", "r²SCAN+rVV10 potentials and edges of a bulk crystal in our DFT code, 2 runs (9 to 12 atoms): 6 to 9 s each on 16 vCPUs (AMD EPYC).", "HSE06 band edges of a bulk crystal in our DFT code, 2 runs (9 to 12 atoms): 17 to 38 s each on 16 vCPUs (AMD EPYC)."]}